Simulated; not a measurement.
{"formula": "Ra4YIr3O12", "space_group": "R-3m", "property": "Bader charges", "method": {"name": "r²SCAN, with Bader's analysis of the density", "program": "our DFT code", "known_error": "In our tests on over 100 crystals, our DFT code's and VASP's mean charges of an element differed by 0.01 e in the median, and by about 0.3 e at most, in perchlorates, where our DFT code's match a calculation with all the electrons."}, "notes": ["Sites are numbered by element in the order of the structure's list, and are given only where an element's atoms differ by 0.05 e or more.", "A Bader charge is not an oxidation state: in a salt it's usually smaller, and in an alloy it also counts how the atoms share the space.", "Our own script averages the atoms' charges, and gives any maximum of the density on a bond between two like atoms of a non-metal or metalloid to those atoms.", "Electrons between the atoms, as in an electride, count as an atom's unless the density has a maximum there.", "The values leave out spin–orbit coupling.", "The remaining notes are on the crystal's structure and ground state.", "Nearly all the compounds of Ra from which the hull is built are copies of like elements' compounds, so a missing competing phase is likelier than usual.", "The ground state's band edges weren't searched for again with spin–orbit coupling, so its gap with that may be too wide. The ground state's two gaps alone don't show whether spin–orbit coupling has inverted the bands.", "Without a U, r²SCAN can turn an insulating oxide or halide with moments into a metal.", "The magnetic orders were compared without spin–orbit coupling, which is strong on Ir, and can change which is lowest.", "r²SCAN can give a metal moments that are too large, or that the real one lacks, and can choose the wrong order."], "structure": {"cell": {"a": 5.977, "c": 29.423}, "sites": [["Ra", "6c", 0, 0, 0.1286], ["Ra", "6c", 0, 0, 0.287], ["Y", "3a", 0, 0, 0], ["Ir", "3b", 0, 0, 0.5], ["Ir", "6c", 0, 0, 0.4137], ["O", "18h", 0.1538, 0.8462, 0.4574], ["O", "18h", 0.1568, 0.8432, 0.6237]], "relaxed_in": "r²SCAN", "starting_structure": "a guess, made by putting other elements into another crystal's structure, with its cell estimated from like compounds, by learned potentials and a fit to DFT's volumes"}, "values": {"mean_charges_e": {"Ra": 1.65, "Y": 2.19, "Ir": 1.73, "O": -1.17}, "charges_of_unlike_sites_e": {"Ir1": 1.61, "Ir2": 1.8, "O1": -1.1, "O2": -1.23}, "mean_basin_volumes_Å3": {"Ra": 25.6, "Y": 11.8, "Ir": 11.5, "O": 12.9}}, "ground_state": {"method": "r²SCAN", "program": "our DFT code", "energy_above_hull_meV_per_atom": 0, "magnetic_order": "antiferromagnetic"}, "notes_on_the_results": {"notes": ["The remaining notes are on the crystal's structure and ground state.", "The crystal's relaxation began in space group C2/m with 20 atoms in the primitive cell, and ended within 0.03 Å of the higher symmetry of space group R-3m."]}, "run_times": {"this_property": ["Our DFT code, r²SCAN single point with Bader charges (40 atoms, 200 k-points, spin-polarised): 4.1 min on 16 vCPUs (Intel Xeon)."]}}